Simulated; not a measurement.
{"property": "binding of a point defect to a dislocation", "host": "Au", "host_structure": "fcc", "dislocation": "1/2⟨110⟩ edge dislocation", "burgers_vector": "1/2⟨110⟩, 2.89 Å long", "line": "⟨112⟩", "glide_plane": "{111}", "defect": "Os in place of Au", "series": ["Substitutes for Au, and its vacancy, at the 1/2⟨110⟩ edge dislocation in Au, by defect", "Os in place of Au at the dislocations of Au, by dislocation", "Substitutional Os at the 1/2⟨110⟩ edge dislocation in fcc elements, by host"], "definition": "The defect's energy in the perfect crystal less that at its best place found at the core, each over the same cell without it, so that a positive value means attraction. The defect is defined by the atoms added and removed, and may take any shape.", "cell": "A periodic cell of 744 atoms, 10.0 Å long along the line, has two straight dislocations of opposite sign. Each lies 26 Å from the nearest other, and the cell was strained to cancel its mean normal stresses across the line, which leaves shear stresses of up to 0.5 GPa. Like dislocations repeat every 45 Å on a glide plane, which makes a split or spread core narrower than a lone one. One dislocation takes the defect.", "method": "Plane-wave PAW DFT in our DFT code, at 0 K, with no vibrations or spin–orbit coupling. Every run has a cutoff of 330 eV (the middle of its fade, and below the program's default for many elements), with our DFT code's larger frozen core for Au, and Gaussian smearing of 0.25 eV. PBEsol relaxed the structures, at its own lattice. The values in r²SCAN and RPBE are single points on those, scaled to each one's own volume. Each supercell's energy follows our DFT code's search for lower electronic states, magnetic ones included. The reference is a perfect supercell of 288 atoms with the same length along the line. Forces are under 0.02 eV/Å, with the atoms over 12 Å across the line from the defect held, on a 1×1×2 k-mesh that is shifted by a quarter step. Half-shifted meshes of 2×2×6 and 3×3×6 in the two cells, run from the same moments with no new search, change PBEsol's binding by -0.09 eV, which is added to each method's value. They also decide between places within 0.08 eV.", "search": "At the core the learned potential PET-MAD made 38 relaxations, from unlike sites and from random leaps. DFT relaxed 6 structures: the lowest of those and some sites picked for their strain or bonding. The perfect crystal was searched likewise, with 1 in DFT.", "known_errors": "This kind of calculation narrowly missed its check against measurements. r²SCAN gave 9 of 13 bindings within a factor of 1.5 (median error 18%), while H in Al, N in Fe, O in Ta and Ag in Al were 36 to 70% too weak. Differences between like cases had 13 of 16 signs right, but a median error of 53%, where 50% was allowed. That covers only the hosts Al, Fe, Ni, Cu, Ag, Ta and W. In a test with embedded-atom potentials, this cell bound a vacancy 16% more strongly in Al and 26% more strongly in Cu than a cell over twice as wide. In 5 DFT repeats, a line at least half as long again changed the binding by 0.015 eV (3%) on average. In 11 random cases, a search twice as wide and from another seed changed none by over 0.03 eV (3%). On nine bindings in Al, Cu, Mo and W, eight of them in smaller cells, r²SCAN in VASP differed by 0.012 eV (2%) on average, and by at most 0.035 eV (9%). On 27 in Al, Nb and Ta it differed by 0.029 eV (4%) on average, and most for Fe, whose moments differed too: by 0.12 eV (14%) in Ta, and by 0.23 eV in Nb, where our DFT code found no binding. In 58 tests of r²SCAN, PBEsol and RPBE on small cells, these settings gave forces within 0.5% of those at 600 eV with the default cores.", "doubts": ["Some of these results are doubtful; see the notes after them."], "binding_energy_eV": {"PBEsol": -0.02, "r²SCAN": 0.02, "RPBE": 0.01}, "agreement": "At least one is within 0.03 eV of zero, so the sign is unsure. They span 0.04 eV, or 240% of their mean size.", "by_place": {"about": "PBEsol's binding at each unlike place that it relaxed, on the relaxations' mesh, plus the finer meshes' change of the best place's binding. So the other rows can be 0.1 eV off.", "columns": ["x from the core's middle (Å)", "y", "the clean site's volume (% over the crystal's)", "nearest atoms", "binding (eV)"], "rows": [[-5.5, -0.9, -1.3, "11 Au at 2.72–2.87 Å", -0.02], [15.3, -0.4, 0.0, "12 Au at 2.82–2.86 Å", 0.02, "between the dislocations"], [0.0, -0.9, -1.0, "12 Au at 2.73–2.95 Å", -0.01], [-1.4, -0.9, -1.1, "12 Au at 2.72–3.07 Å", -0.02], [-4.2, -0.9, -1.4, "11 Au at 2.72–2.87 Å", -0.02], [-4.7, 1.6, 5.3, "13 Au at 2.76–3.43 Å", -0.28]]}, "structures_in_PBEsol": {"about": "Of the main states. Atoms are given in Å from the guest, with z along the line, and at the core y normal to {111}. The crystal's nearest neighbours are 2.89 Å apart. A Löwdin charge depends on its basis, and suits only a comparison of the two places.", "clean_core": {"atoms_unlike_the_crystal's_by_common_neighbour_analysis_in_5.00_ang_of_line": {"hcp": 10, "other": 9}}, "at_the_core": {"ang_from_the_core's_middle": 5.6, "side": "the extra half-plane's (compressed)", "clean_site's_Voronoi_volume_percent_over_the_crystal's": -1.3, "nearest_atoms": "11 Au at 2.72–2.87 Å", "ang_off_its_site": 0.05, "host_atoms_that_moved_over_0.3_bonds": 0, "Lowdin_charge_e": -0.28, "moment_added_to_the_cell_muB": 0.0, "atoms": ["Os 0.00 0.00 0.00", "Au 2.72 0.04 -0.13", "Au -2.74 0.20 0.11", "Au 1.37 0.04 2.39", "Au -0.73 2.42 1.13", "Au -1.37 0.13 -2.41", "Au 0.74 2.37 -1.27", "Au -1.51 -2.24 -0.78", "Au 1.29 -2.36 -0.85", "Au -0.11 -2.33 1.66", "Au -1.36 0.09 2.52", "Au 1.35 -0.01 -2.53", "Au 2.39 2.44 1.27", "Au -2.31 2.57 -1.40", "Au 2.72 -2.41 1.62", "Au -2.94 -2.23 1.76", "Au -0.12 -2.36 -3.34"]}, "in_the_perfect_crystal": {"nearest_atoms": "12 Au at 2.84–2.85 Å", "ang_off_its_site": 0.01, "host_atoms_that_moved_over_0.3_bonds": 0, "Lowdin_charge_e": -0.26, "moment_added_to_the_cell_muB": 0.0, "atoms": ["Os 0.00 0.00 0.00", "Au 0.00 -2.32 1.63", "Au 1.42 -2.32 -0.83", "Au 0.00 2.32 -1.64", "Au -1.42 2.32 0.83", "Au 2.84 0.00 0.00", "Au -1.42 -2.32 -0.83", "Au -2.84 0.00 0.00", "Au -1.42 0.00 2.47", "Au 1.42 0.00 2.47", "Au -1.42 0.00 -2.47", "Au 1.42 2.32 0.83", "Au 1.42 0.00 -2.47", "Au -2.91 -2.37 1.67", "Au 2.91 -2.37 1.67", "Au -2.91 2.37 -1.68", "Au 2.91 2.37 -1.68", "Au 0.00 2.37 3.36", "Au 0.00 -2.37 -3.37"]}}, "notes_on_the_results": {"doubts": ["The defect is hardly bound or is repelled, so the value is only that of the best place tried, 6 Å from the core's middle, and would tend to zero farther out."]}, "run_times": ["PBEsol relaxation of the host alone in the dipole's cell, with a search for lower electronic states, in our DFT code (744 atoms): 308 s on one H100.", "a search of a defect's sites and shapes, with the learned potential PET-MAD, 2 runs (288 to 744 atoms): 118 to 224 s each on 16 vCPUs (AMD EPYC 9755).", "PBEsol relaxation of the defect in the dipole's cell, with a search for lower electronic states, in our DFT code, 6 runs (744 atoms): 282 to 308 s each on one H100.", "PBEsol single point of the host alone in the dipole's cell, on a finer mesh, in our DFT code (744 atoms): 249 s on one H100.", "PBEsol single point of the defect in the dipole's cell, on a finer mesh, in our DFT code, 3 runs (744 atoms): 166 to 278 s each on one H100.", "r²SCAN single point of the defect in the dipole's cell, with a search for lower electronic states, in our DFT code (744 atoms): 453 s on one H100.", "r²SCAN single point of the host alone in the dipole's cell, with a search for lower electronic states, in our DFT code (744 atoms): 338 s on one H100.", "RPBE single point of the defect in the dipole's cell, with a search for lower electronic states, in our DFT code (744 atoms): 399 s on one H100.", "RPBE single point of the host alone in the dipole's cell, with a search for lower electronic states, in our DFT code (744 atoms): 200 s on one H100.", "PBEsol relaxation of the host alone in the perfect supercell, with a search for lower electronic states, in our DFT code (288 atoms): 30 s on one H100.", "PBEsol relaxation of the defect in the perfect supercell, with a search for lower electronic states, in our DFT code (288 atoms): 40 s on one H100.", "PBEsol single point of the host alone in the perfect supercell, on a finer mesh, in our DFT code (288 atoms): 30 s on one H100.", "PBEsol single point of the defect in the perfect supercell, on a finer mesh, in our DFT code (288 atoms): 33 s on one H100.", "r²SCAN single point of the defect in the perfect supercell, with a search for lower electronic states, in our DFT code (288 atoms): 70 s on one H100.", "r²SCAN single point of the host alone in the perfect supercell, with a search for lower electronic states, in our DFT code (288 atoms): 42 s on one H100.", "RPBE single point of the defect in the perfect supercell, with a search for lower electronic states, in our DFT code (288 atoms): 49 s on one H100.", "RPBE single point of the host alone in the perfect supercell, with a search for lower electronic states, in our DFT code (288 atoms): 31 s on one H100."]}